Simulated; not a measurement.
{"formula": "TaSe4At", "space_group": "P-1", "property": "plasma frequency and Fermi velocity", "method": {"name": "r²SCAN+rVV10", "program": "The DFT code and BoltzTraP2 26.3.1", "known_error": "In our tests on 28 metals, its plasma frequencies missed the measured ones by 13% in the median and were mostly too high, most of all in the magnets Fe and FeSn, at 1.7 and 2.6 times the measured."}, "notes": ["BoltzTraP2 interpolated the bands from 7162 irreducible k-points. The sums over the Fermi surface are at 300 K, without spin–orbit coupling. The plasma frequency is Drude's, unscreened. All electrons are taken to have one mean free path λ, which isn't calculated. Correlations that make electrons heavier are left out.", "The remaining notes are on the crystal's structure and ground state.", "Nearly all the compounds of At from which the hull is built are copies of like elements' compounds, so a missing competing phase is likelier than usual.", "Spin–orbit coupling, left out unless a result names it, is strong in At. In our r²SCAN tests it raised four astatides' formation energies by 0.2 eV per At atom, lowered KAtF₄'s by as much, and narrowed the astatides' gaps by up to 0.9 eV."], "caution": "Some of these results are doubtful; see the notes after them.", "values": {"plasma_frequency_eV": 1.2, "rms_fermi_velocity_1e5_m_per_s": 2.51, "resistivity_times_mean_free_path_1e-16_ohm_m2": 101, "lowest_plasma_frequency_eV": 0.54, "highest_plasma_frequency_eV": 1.81, "resistivity_times_mean_free_path_along_best_axis_1e-16_ohm_m2": 53.7, "resistivity_times_mean_free_path_along_worst_axis_1e-16_ohm_m2": 324}, "structure": {"cell": {"a": 6.507, "b": 7.471, "c": 8.355, "alpha": 103.01, "beta": 112.78, "gamma": 102.08}, "sites": [["Ta", "2i", 0.249, 0.4981, 0.4992], ["Se", "2i", 0.0539, 0.7742, 0.4728], ["Se", "2i", 0.1826, 0.7026, 0.7662], ["Se", "2i", 0.3757, 0.1973, 0.3955], ["Se", "2i", 0.4098, 0.5968, 0.2729], ["At", "2i", 0.1501, 0.2323, 0.923]], "relaxed_in": "r²SCAN+rVV10", "starting_structure": "a guess, made by putting other elements into another crystal's structure, with its cell estimated from like compounds, by learned potentials and a fit to DFT's volumes"}, "ground_state": {"method": "r²SCAN+rVV10", "program": "dft", "energy_above_hull_meV_per_atom": 34, "magnetic_order": "none"}, "notes_on_the_results": {"notes": ["The plasma frequency is 1.81 eV along a, 0.88 at 12° from the normal to the ab plane and 0.54 at 8° from the normal to the ac plane, with a root mean square of 1.20. On their own k-mesh, these sums have 0.25 states per eV and atom at the Fermi level.", "The resistivity times λ is 53.7 × 10⁻¹⁶ Ω m² at 3° from a, 124 at 11° from the normal to the ab plane and 324 at 9° from the normal to the ac plane, with a harmonic mean of 101.", "In this method it has few carriers, whose number rests on a slight overlap of the bands, so these figures are only rough.", "The remaining notes are on the crystal's structure and ground state.", "The crystal's relaxation moved far from the starting structure.", "Spin–orbit coupling takes the ground state's density of states at the Fermi level from 0.24 to 0.41 per eV per atom."]}, "run_times": {"this_property": ["r²SCAN+rVV10 single point with band energies, 14 runs (12 atoms, 144 k-points): from 45 s (bands at 320 k-points) to 5.7 min (bands at 1,301 k-points) on 16 vCPUs, summing to 36 min.", "BoltzTraP2, band interpolation and Boltzmann transport, 4 runs (12 atoms): from 3 s (5 bands, 123 irreducible k-points) to 41 s (6 bands, 2,602 irreducible k-points) on 4 vCPUs (AMD EPYC), summing to 53 s.", "BoltzTraP2, band interpolation and Boltzmann transport (12 atoms, 6 bands, 7,162 irreducible k-points): 1.7 min on 32 vCPUs (AMD EPYC).", "Together these used 11 vCPU-hours."]}}